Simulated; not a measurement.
{"material": "amorphous Ge₁₃As₇Se₅₁.₂Te₂₈.₈", "family": "chalcogenide glasses", "design": {"Ge": 13, "As": 7, "Sb": 0, "Si": 0, "Ga": 0, "chalcogens": {"Se": 64, "Te": 36}}, "nominal_atomic_percent": {"Ge": 13, "As": 7, "Se": 51.2, "Te": 28.8}, "method": "One small cell of this glass, which a learned potential quenched from the melt. r²SCAN-D3 in the DFT code relaxed the atoms without spin, in a cell whose volume the potential had set, and HSE06 was run on the result. A gap lies between a cell's highest filled and lowest empty levels at Γ. The gap without tail states leaves about four orbitals per hundred atoms out of each band. The formation energy is from the elements' crystals, with no correction. The quench is many orders of magnitude faster than any real melt's, and the glass has no hydrogen or pores, so a deposited film may be denser or lighter. This composition may crystallise or unmix when it is really melted. In tests r²SCAN-D3 lowered the potential's resting cells by 20 to 75 meV/atom, so the potential's structures are approximate.", "check_against_measurements": "None of these values has been checked against measurements.", "atoms_in_the_cell": {"As": 6, "Ge": 10, "Se": 41, "Te": 23}, "shows_crystalline_order": false, "formation_energy_ev_per_atom": -0.028, "r2scan_gap_ev": 0.78, "r2scan_gap_without_tail_states_ev": 1.227, "hse06_gap_ev": 1.128, "hse06_gap_without_tail_states_ev": 1.683, "relaxation": {"converged": true, "steps": 27, "energy_change_ev": -3.414, "largest_force_left_ev_per_angstrom": 0.048}, "structure_from_the_learned_potential": {"cubic_cell_side_angstrom": 13.839, "positions_angstrom": {"As": [[3.109, 12.529, 8.516], [3.398, 6.809, 4.825], [11.662, 6.382, 7.212], [10.826, 9.749, 4.785], [9.279, 1.675, 6.497], [3.302, 3.08, 1.496]], "Ge": [[0.216, 1.487, 2.498], [5.998, 8.788, 12.488], [2.395, 9.928, 5.937], [3.248, 9.471, 2.723], [10.988, 8.236, 1.627], [10.962, 12.324, 1.878], [8.024, 6.898, 0.579], [8.17, 13.713, 3.708], [11.006, 9.829, 8.664], [7.139, 0.645, 10.853]], "Se": [[2.409, 7.233, 2.655], [8.231, 7.988, 12.307], [11.627, 6.373, 0.249], [1.647, 7.687, 6.239], [12.335, 9.519, 6.693], [10.42, 4.597, 8.303], [9.045, 4.081, 6.472], [2.322, 0.872, 1.571], [2.32, 0.888, 7.804], [1.686, 10.823, 3.868], [11.876, 11.823, 3.998], [1.403, 9.236, 10.869], [8.728, 8.337, 2.336], [4.651, 6.909, 13.052], [5.216, 9.702, 10.435], [3.513, 10.406, 0.535], [9.899, 1.438, 4.17], [0.123, 0.682, 4.746], [0.651, 8.083, 12.761], [8.316, 13.177, 9.257], [8.585, 12.492, 1.717], [6.258, 2.521, 9.67], [8.655, 9.938, 8.251], [11.214, 8.108, 10.298], [11.695, 11.895, 9.626], [13.409, 5.035, 6.195], [5.193, 2.574, 0.018], [0.011, 3.895, 2.501], [11.456, 1.582, 7.572], [5.372, 9.622, 3.823], [12.291, 8.219, 3.584], [0.078, 2.914, 9.676], [5.796, 6.295, 1.174], [6.903, 2.695, 1.689], [5.901, 10.355, 0.438], [1.983, 12.577, 10.651], [12.927, 6.901, 9.2], [4.971, 5.783, 7.959], [1.347, 11.125, 7.682], [4.77, 9.974, 6.091], [5.552, 12.986, 11.785]], "Te": [[3.409, 7.937, 9.93], [9.62, 4.84, 0.628], [1.677, 4.922, 9.453], [12.276, 3.604, 11.51], [3.411, 4.007, 11.402], [8.71, 1.523, 12.756], [10.85, 1.282, 11.089], [1.674, 4.144, 13.551], [5.418, 3.902, 6.194], [5.948, 1.24, 3.576], [7.459, 4.287, 11.06], [8.383, 7.9, 6.793], [2.622, 0.564, 5.301], [6.544, 13.358, 7.4], [2.939, 4.192, 5.056], [12.096, 12.977, 7.34], [7.18, 6.408, 9.024], [8.016, 11.923, 5.556], [3.417, 0.53, 11.744], [12.142, 0.642, 0.934], [0.342, 10.137, 0.424], [12.017, 4.141, 4.266], [11.378, 10.379, 0.036]]}}, "structure_relaxed_by_dft": {"cubic_cell_side_angstrom": 13.839, "positions_angstrom": {"As": [[3.057, 12.299, 8.431], [3.459, 7.007, 4.718], [11.277, 5.912, 7.65], [11.094, 9.56, 4.757], [8.765, 1.78, 6.106], [2.682, 3.622, 1.538]], "Ge": [[13.828, 1.762, 2.887], [6.174, 8.847, 12.675], [2.238, 10.066, 5.798], [3.354, 9.71, 2.632], [11.319, 8.177, 1.697], [11.188, 12.24, 2.169], [8.308, 6.84, 0.588], [8.061, 13.481, 3.644], [11.026, 9.721, 8.654], [7.276, 0.693, 10.68]], "Se": [[2.717, 7.42, 2.419], [8.438, 8.118, 12.417], [11.838, 6.502, 0.095], [1.611, 7.795, 6.045], [12.349, 9.122, 6.751], [10.149, 4.47, 9.351], [8.961, 4.178, 6.011], [2.12, 1.285, 1.919], [2.786, 0.838, 7.836], [1.652, 10.96, 3.689], [12.021, 11.79, 4.3], [1.486, 8.371, 10.804], [9.081, 8.219, 2.384], [4.97, 6.816, 13.084], [5.322, 9.79, 10.681], [3.783, 10.897, 0.605], [9.616, 1.413, 3.855], [13.822, 1.108, 5.176], [1.079, 8.197, 13.135], [8.279, 12.797, 9.444], [8.853, 12.106, 1.833], [6.493, 2.338, 9.186], [8.673, 9.676, 8.365], [11.67, 8.101, 10.32], [11.731, 11.782, 9.598], [12.752, 4.564, 6.351], [4.745, 2.97, 0.368], [13.42, 4.047, 2.595], [10.784, 1.54, 7.49], [5.395, 10.021, 3.845], [12.726, 8.206, 3.553], [0.143, 2.609, 9.412], [6.116, 6.495, 1.368], [6.053, 2.722, 2.321], [6.104, 10.467, 0.593], [2.184, 12.396, 10.668], [13.104, 6.669, 9.081], [5.035, 5.688, 7.459], [1.121, 11.192, 7.564], [4.605, 10.278, 6.088], [5.627, 13.738, 12.248]], "Te": [[3.899, 7.669, 10.355], [9.994, 4.836, 0.618], [1.983, 4.254, 8.937], [12.147, 3.948, 10.824], [3.314, 4.302, 11.449], [8.961, 1.377, 12.566], [11.378, 1.262, 11.383], [1.166, 4.421, 13.381], [5.603, 4.179, 5.379], [5.599, 0.284, 3.079], [6.467, 4.209, 10.915], [8.212, 7.959, 6.572], [2.587, 0.812, 5.323], [6.488, 12.616, 7.599], [2.859, 4.444, 5.062], [12.107, 13.242, 7.495], [7.177, 6.18, 8.716], [8.166, 11.781, 5.615], [3.362, 0.697, 11.395], [12.22, 0.541, 1.188], [0.567, 10.588, 13.812], [11.167, 4.323, 4.312], [11.613, 10.395, 0.163]]}}, "run_times": ["a learned potential's quench at 0.5 K/ps in LAMMPS, 4 melts to a run, 4 runs (399 to 400 atoms): 5,298 to 5,511 s each on 4 vCPUs (AMD EPYC).", "a learned potential's quench of 6 small cells in LAMMPS (80 atoms): 155 s on 4 vCPUs (Intel Xeon).", "r²SCAN-D3 relaxation, 6 runs (79 to 81 atoms): 175 to 844 s each on 16 vCPUs (AMD EPYC).", "r²SCAN-D3 single point, 6 runs (79 to 81 atoms): 11 to 38 s each on 16 vCPUs (AMD EPYC, Intel Xeon).", "HSE06 single point, 6 runs (79 to 81 atoms): 38 to 99 s each on 16 vCPUs (AMD EPYC, Intel Xeon)."]}